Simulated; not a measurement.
{"formula": "CsAl3S5", "space_group": "P2_1/c", "property": "Bader charges", "method": {"name": "r²SCAN+rVV10, with Bader's analysis of the density", "program": "our DFT code", "known_error": "In our tests on over 100 crystals, our DFT code's and VASP's mean charges of an element differed by 0.01 e in the median, and by about 0.3 e at most, in perchlorates, where our DFT code's match a calculation with all the electrons."}, "notes": ["Sites are numbered by element in the order of the structure's list, and are given only where an element's atoms differ by 0.05 e or more.", "A Bader charge is not an oxidation state: in a salt it's usually smaller, and in an alloy it also counts how the atoms share the space.", "Our own script averages the atoms' charges, and gives any maximum of the density on a bond between two like atoms of a non-metal or metalloid to those atoms.", "The remaining notes are on the crystal's structure and ground state.", "The gap in r²SCAN+rVV10 is typically 20 to 30% too narrow, by our tests."], "values": {"mean_charges_e": {"Cs": 0.85, "Al": 2.35, "S": -1.58}, "charges_of_unlike_sites_e": {"S1": -1.55, "S2": -1.56, "S3": -1.55, "S4": -1.62, "S5": -1.61}, "mean_basin_volumes_Å3": {"Cs": 38.2, "Al": 5.2, "S": 35.7}}, "structure": {"cell": {"a": 10.618, "b": 12.727, "c": 6.901, "beta": 91.24}, "sites": [["Cs", "4e", 0.1382, 0.0816, 0.3697], ["Al", "4e", 0.1662, 0.7006, 0.4825], ["Al", "4e", 0.3708, 0.0374, 0.8976], ["Al", "4e", 0.4859, 0.7229, 0.2649], ["S", "4e", 0.0632, 0.7005, 0.7625], ["S", "4e", 0.1835, 0.5361, 0.3727], ["S", "4e", 0.3371, 0.1894, 0.7516], ["S", "4e", 0.3599, 0.7138, -0.003], ["S", "4e", 0.4544, 0.0508, 0.2105]], "relaxed_in": "r²SCAN+rVV10", "starting_structure": "a guess, made by putting other elements into another crystal's structure, and relaxing or resizing it with learned potentials"}, "ground_state": {"method": "r²SCAN+rVV10", "program": "our DFT code", "energy_above_hull_meV_per_atom": 0, "magnetic_order": "none"}, "run_times": {"this_property": ["Our DFT code, r²SCAN+rVV10 single point with Bader charges (36 atoms, 54 k-points): 31 s on 16 vCPUs (Intel Xeon)."]}}